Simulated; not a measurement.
{"series": "Core-level shifts of the host's atoms around a guest on a site of Ga next to Li on a site of Ga in wurtzite GaN", "what_changes": "the guest and the charge, and with them at times the shape or the kind of site", "about": "These values are gathered from the members' own records, and the series may have further members that aren't given here. A pair of members is compared in the methods that have both. The methods disagree on it if two put it in opposite orders, each by more than any stated margin, and it's otherwise too close to tell if one is within that margin. Signs are counted likewise. A percentage is null where the mean size is within the margin. Agreement between methods doesn't show that they're right.", "quantities": [{"quantity": "the N 1s shift of any N that is bonded to H, or else of the defect's own N, or else of the one whose bonds it changes most, or if our count of bonds finds none, of the one within 5.5 Å that has the largest initial-state shift, against its own site in the perfect crystal (or, if it's on none, the mean of the sites), in eV", "methods_and_checks": ["Each is a ΔSCF shift in VASP, with a whole core hole, on r²SCAN's structure in a cell of 156 sites, and is positive for a higher binding energy. A small v is a vacancy. This method missed its lab check: r²SCAN's shifts of hosts' atoms were a mean 56% off those measured for the same bonds at surfaces, at interfaces and in films, mostly too large at charged defects and too small at neutral ones, and its shifts of guests were 89% off. That of Si–H in silicon had the wrong sign, and no metal's line was checked."], "members": [{"member": "Al_Ga–Li_Ga(-2)", "note": "The N is on or near a site of its own, 1.8 Å from the nearest part of the defect, and has 1 Al at 1.82 Å, 2 Ga at 1.88 to 1.89 Å and 1 Li at 2.05 Å.", "r²SCAN": -1.91, "HSE06": -1.97, "PBEsol": -1.88}, {"member": "B_Ga–Li_Ga(-2)", "note": "The N is on or near a site of its own, 1.5 Å from the nearest part of the defect, and has 1 B at 1.55 Å, 2 Ga at 1.93 Å and 1 Li at 2.14 Å.", "r²SCAN": -1.48, "HSE06": -1.54, "PBEsol": -1.46}, {"member": "Ge_Ga–Li_Ga(-1)", "note": "The N is on or near a site of its own, 1.8 Å from the nearest part of the defect, and has 1 Ge at 1.82 Å, 2 Ga at 1.92 Å and 1 Li at 2.09 Å.", "r²SCAN": -0.67, "HSE06": -0.7, "PBEsol": -0.68}, {"member": "In_Ga–Li_Ga(-2)", "note": "The N is on or near a site of its own, 2.0 Å from the nearest part of the defect, and has 2 Ga at 1.87 Å, 1 Li at 2.00 Å and 1 In at 2.06 Å.", "r²SCAN": -1.91, "HSE06": -1.95, "PBEsol": -1.85}], "agreement": {"margin": 0.1, "all methods": {"on_each_member's_sign": {"agree": 4, "disagree": 0}, "on_each_pair's_order": {"agree": 5, "disagree": 0, "too_close_to_tell": 1}}, "HSE06 against r²SCAN": {"on_each_member's_sign": {"agree": 4, "disagree": 0}, "on_each_pair's_order": {"agree": 5, "disagree": 0, "too_close_to_tell": 1}, "mean_difference": -0.0475, "mean_absolute_difference_as_percent_of_the_mean_size": 3.2, "mean_absolute_difference_in_changes_between_members_as_percent_of_their_mean_size": 2.7}, "PBEsol against r²SCAN": {"on_each_member's_sign": {"agree": 4, "disagree": 0}, "on_each_pair's_order": {"agree": 5, "disagree": 0, "too_close_to_tell": 1}, "mean_difference": 0.025, "mean_absolute_difference_as_percent_of_the_mean_size": 2.0, "mean_absolute_difference_in_changes_between_members_as_percent_of_their_mean_size": 5.3}}}]}